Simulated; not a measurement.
{"formula": "Ca5Sb3Br", "space_group": "P6_3/mcm", "property": "orbital make-up of the electronic states", "method": {"name": "r²SCAN+rVV10, with Löwdin's projections of the states", "program": "our DFT code", "known_error": "In our tests on 61 crystals, our DFT code and VASP agreed within 0.05 eV on a centre and 1 point on a share nine times in ten, but another choice of orbitals often changes a share by 10 to 60% of itself, and typically moves a centre by 0.1 eV, or by 0.3 for an early metal's d and 0.7 for a metal's p."}, "notes": ["Our DFT code projects the states on free atoms' orbitals, made orthogonal by Löwdin's method, and our own script averages over energy, so counts and shares are approximate.", "A shell's centre is the mean energy of the middle 80% of its filled states, over all its element's atoms, and its marks are the means around their 10% and 90% points. Its count includes its share of the bonds, so a formally empty shell has one too.", "Energies are from the valence-band top, and states are counted down to −17 eV. A shell may have gaps between its marks, so its centre is a mean and needn't be a level. Weight in a distant band can pull a mark far out, and the centre too.", "The shares of the highest filled and the lowest empty state are means over any states that are degenerate with them. Those within 0.3 eV can differ, since a flatter band nearby can outweigh that state.", "The rest of the states lies in shells that aren't named, such as most elements' outer s, or in no orbital, as between the atoms. Most metals' empty p shells aren't projected on, so their neighbours' counts and shares take in part of that weight.", "The empty d shell of Ca is projected on for the shares, and not for the counts.", "The d shell of Ca is wide enough to take in part of the neighbours' states, so its weight in the filled states can be too high.", "These states are calculated without spin–orbit coupling, which would split Br 4p and Sb 5p."], "caution": "The crystal's structure or ground state is in some doubt; see the notes after the results.", "values": {"filled_shells": {"Sb 5s": {"electrons_per_atom": 1.8, "centre_eV": -9.47, "lower_mark_eV": -9.9, "upper_mark_eV": -8.3}, "Sb 5p": {"electrons_per_atom": 4.9, "centre_eV": -2.55, "lower_mark_eV": -3.7, "upper_mark_eV": -1.4}, "Br 4p": {"electrons_per_atom": 5.7, "centre_eV": -6.19, "lower_mark_eV": -7.0, "upper_mark_eV": -4.7}}, "shares_within_0.3_eV_of_the_valence_band_top_percent": {"Sb 5p": 82, "Ca 3d": 14, "Br 4p": 1, "the rest": 3}, "shares_within_0.3_eV_of_the_conduction_band_bottom_percent": {"Ca 3d": 74, "Sb 5p": 4, "Sb 5s": 1, "the rest": 21}, "shares_of_the_highest_filled_state_percent": {"Sb 5p": 94, "Ca 3d": 3, "Br 4p": 1, "the rest": 2}, "shares_of_the_lowest_empty_state_percent": {"Ca 3d": 69, "the rest": 31}}, "structure": {"cell": {"a": 9.121, "c": 7.128}, "sites": [["Ca", "4d", "1/3", "2/3", 0], ["Ca", "6g", 0.2627, 0, 0.25], ["Sb", "6g", 0.6086, 0, 0.25], ["Br", "2b", 0, 0, 0]], "relaxed_in": "r²SCAN+rVV10", "starting_structure": "a guess, made by putting other elements into another crystal's structure, and relaxing or resizing it with learned potentials"}, "ground_state": {"method": "r²SCAN+rVV10", "program": "our DFT code", "energy_above_hull_meV_per_atom": 0, "magnetic_order": "none"}, "notes_on_the_results": {"notes": ["The remaining notes are on the crystal's structure and ground state.", "In r²SCAN+rVV10, a gap as narrow as this crystal's is often half the real one, or less."]}, "run_times": {"this_property": ["Our DFT code, r²SCAN+rVV10 single point with density of states, 2 runs (18 atoms, 4×4×4 k-mesh, 392-point k-mesh for the density of states): 38 to 51 s each on 16 vCPUs (Intel Xeon).", "Of these, the runs added for the analysis of the shells (methods run: r²SCAN+rVV10) used 14 vCPU-minutes.", "Of these, the runs added for the analysis of the band edges (methods run: r²SCAN+rVV10) used 10 vCPU-minutes.", "A calculation may also rest on runs that weren't added for it."]}}